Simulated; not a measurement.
{"series": "Single impacts of H at 25 eV on bare Si(100), with buckled dimers (p(2×2)), along the normal", "what_changes": "the aim", "about": "These values are gathered from the members' own records, and the series may have further members that aren't given here. A pair of members is compared in the methods that have both. The methods disagree on it if two put it in opposite orders, each by more than any stated margin, and it's otherwise too close to tell if one is within that margin. Signs are counted likewise. A percentage is null where the mean size is within the margin. Agreement between methods doesn't show that they're right.", "quantities": [{"quantity": "the share of its energy that the projectile takes away, in %", "methods_and_checks": ["Each value is from one trajectory of a neutral atom into a slab at rest, by Born–Oppenheimer dynamics in VASP in the functional that is named. It hasn't been checked against measurements. The periodic cells are small, which can change what leaves and the damage. Such cells were tested against much larger ones with Ar, on a learned potential. Where either cell lost an atom off its top, both lost as many in about 70%. The counts of broken bonds differed by 28% of their mean. Bonds are judged by distance."], "members": [{"member": "a point 0.1 Å from the highest Si atom", "note": "In r²SCAN: The H is reflected, and keeps 21.42 eV (85.7% of its energy). Nothing else leaves within 113 fs. Its own record lists a doubt.", "r²SCAN": 85.7, "PBEsol": 85.9, "RPBE": 85.8}, {"member": "point 1 of an evenly scattered sequence", "note": "In r²SCAN: The H is reflected, and keeps 14.71 eV (58.8% of its energy). Nothing else leaves within 62 fs. Its own record lists a doubt.", "r²SCAN": 58.8}]}, {"quantity": "the projectile's greatest depth beneath the host's highest atom, in Å", "methods_and_checks": ["Each value is from one trajectory of a neutral atom into a slab at rest, by Born–Oppenheimer dynamics in VASP in the functional that is named. It hasn't been checked against measurements."], "members": [{"member": "a point 0.1 Å from the highest Si atom", "note": "Its own record lists a doubt.", "r²SCAN": -0.63, "PBEsol": -0.63, "RPBE": -0.64}, {"member": "point 1 of an evenly scattered sequence", "note": "Its own record lists a doubt.", "r²SCAN": 4.63}]}, {"quantity": "the greatest kinetic energy of any of the slab's atoms, in eV", "methods_and_checks": ["Each value is from one trajectory of a neutral atom into a slab at rest, by Born–Oppenheimer dynamics in VASP in the functional that is named. It hasn't been checked against measurements."], "members": [{"member": "a point 0.1 Å from the highest Si atom", "note": "Its own record lists a doubt.", "r²SCAN": 3.64, "PBEsol": 3.64, "RPBE": 3.65}, {"member": "point 1 of an evenly scattered sequence", "note": "Its own record lists a doubt.", "r²SCAN": 2.92}]}, {"quantity": "the potential energy at the step with the greatest force on the projectile, in eV", "methods_and_checks": ["Single points in VASP on structures from one r²SCAN trajectory for each member, counted from the slab at rest and the projectile far away. All the methods share those structures, and what an impact leaves is partly chance, so their agreement doesn't make a jump between members a trend. No such energy has been checked against a measurement."], "members": [{"member": "a point 0.1 Å from the highest Si atom", "note": "Its own record lists a doubt.", "r²SCAN": 23.76, "r²SCAN+rVV10": 23.75, "PBEsol": 23.79, "RPBE": 24.07}, {"member": "point 1 of an evenly scattered sequence", "note": "Its own record lists a doubt.", "r²SCAN": 20.61, "r²SCAN+rVV10": 20.58, "PBEsol": 20.35, "RPBE": 20.86}], "agreement": {"margin": 0.2, "all methods": {"on_each_member's_sign": {"agree": 2, "disagree": 0}, "on_each_pair's_order": {"agree": 1, "disagree": 0}}, "r²SCAN+rVV10 against r²SCAN": {"on_each_member's_sign": {"agree": 2, "disagree": 0}, "on_each_pair's_order": {"agree": 1, "disagree": 0}, "mean_difference": -0.02, "mean_absolute_difference_as_percent_of_the_mean_size": 0.1, "mean_absolute_difference_in_changes_between_members_as_percent_of_their_mean_size": 0.6}, "PBEsol against r²SCAN": {"on_each_member's_sign": {"agree": 2, "disagree": 0}, "on_each_pair's_order": {"agree": 1, "disagree": 0}, "mean_difference": -0.115, "mean_absolute_difference_as_percent_of_the_mean_size": 0.7, "mean_absolute_difference_in_changes_between_members_as_percent_of_their_mean_size": 9.2}, "RPBE against r²SCAN": {"on_each_member's_sign": {"agree": 2, "disagree": 0}, "on_each_pair's_order": {"agree": 1, "disagree": 0}, "mean_difference": 0.28, "mean_absolute_difference_as_percent_of_the_mean_size": 1.3, "mean_absolute_difference_in_changes_between_members_as_percent_of_their_mean_size": 1.9}}}]}